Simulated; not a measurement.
{"film": "amorphous In–Ga–Zn oxide (In:Ga:Zn = 4:2:3)", "defect": "one Cl in place of an O", "series": "Cl atoms in place of O in amorphous In–Ga–Zn oxide (In:Ga:Zn = 4:2:3), from site to site", "method": "Plane-wave PAW DFT in our DFT code, at the one k-point (¼, ¼, ¼) and at the film's own fixed lattice. r²SCAN found the structures, with the middle of a smooth cutoff at 330 eV in the searches and then at 540 eV. HSE06, DD-PBE0 and HISS are single points at those structures, at 510 eV. DD-PBE0 has 1/ε∞ = 0.267 of exact exchange, by the film's calculated ε∞, and HISS is a double range-separated hybrid. An even number of electrons was relaxed without spin, and then tested for a lower magnetic state in r²SCAN, but not in the hybrids. \"HSE06, relaxed\" is no single point, but has each structure converged again in HSE06. At each charge DFT relaxed starting structures about the site. Where a first round of those gave a form of the wanted sort, with an even number of electrons, a learned potential proposed more. The lowest form of that sort was taken, which needn't be the lowest in the cell. Where hops were searched, it then settled, step by step, into any lower minimum that it reaches with its charge kept, either over less than 0.2 eV or, if that minimum is no hop away, by a way no higher than its lowest hop. The film wasn't annealed about it. At +1 it's the ion Cl⁻ at the chosen O's site, or within 2.5 Å of it. At −1, r²SCAN searched for a form that traps two further electrons on metals, of which one lies within 4.2 Å of that site or of the ion. Where there is none, or the level (+1/−1) lies over the conduction edge, it's a shallow donor as far as this search shows, and any such trap is at most metastable. Its starts had the ion at or beside its site, so that form and level are for an ion that has had no time to diffuse away. Parting into a neutral vacancy and a distant ion is often lower, and is estimated apart, where both were calculated. That adds the vacancy's formation energy to that of the added ion that is its cell's lowest in r²SCAN, with no interaction or barrier. Charge 0 wasn't searched, since all three traps of one electron that we tested gave it to the band in a larger cell. A hop moves the defect by over 1.5 Å, or changes which anions are bonded to each other. It keeps its charge all the way, and in r²SCAN has a barrier back of at least 0.15 eV. Ways on which the charge leaves for a band weren't aimed at, and don't count. A move of under 2.5 Å counts only if the ion both loses a metal and gains one. Changing places with an O was hardly searched. A hop may only cross the void that it's in, and leaving that can take several times as much, so the lowest doesn't show how mobile it is. Its hops were aimed at places between the film's atoms. Most leave its own site vacant, though an O may move in. Those by way of a second vacancy, which may be far lower, weren't searched. A hop's barrier is r²SCAN's highest saddle over the start, with no zero-point energy or correction for images. Where it has several, those within 0.1 eV of that one were tested too, and some lower ones, as where its prefactor is large. Its rate adds the waiting time over any of them that lengthens the wait by a quarter or more in some method. An untested one may still be the slowest. A rate is along that one way, and counts no time in any minimum but the start. A hop's end may fall further. A single hop may be undone, so these aren't the activation energies of diffusion. Climbing-image nudged elastic bands (NEBs) ran towards the likeliest neighbouring minima. A saddle was sought at each hump, and any that converged was relaxed down both sides, until saddles, or NEBs with no hump, joined the two ends, or a few rounds had run. The lowest hops found are given, with each sort of end in turn. Rates are from harmonic transition-state theory with quantum modes and no thermal expansion, times Skodje and Truhlar's tunnelling factor for a parabolic barrier. A prefactor is one saddle's rate divided by exp(−barrier/kT), so it includes the zero-point energy, which the barrier leaves out. Every method's rate has r²SCAN's prefactor, in which any other mode within 15 cm⁻¹ of zero counts as 15. The modes are the whole cell's, at the lower cutoff. Structures and charges are r²SCAN's. A way that was still unjoined after a few rounds of NEBs was dropped, unless those put it under every joined hop, in which case more were run. In, Ga and Zn count as bonded to O, F or N within 2.65, 2.35 and 2.5 Å, and to Cl within 0.35 more. Two anions are bonded within 2.1 Å, or 2.3 with Cl. A metal's count of O leaves out an added O₂. Its bond to O is broken or made if it passes that length by 0.15 Å on both sides.", "film's_making": "The film is modelled by 6 cubic, periodic and stoichiometric cells of 168 atoms, with no surface and no hydrogen of their own. A learned potential cooled each from a melt, at 10 K/ps from 1,900 to 700 K, at no pressure. 2 more of this film's cells were dropped for beginning to crystallise. r²SCAN relaxed the cells to zero pressure, though a cube keeps a shear stress of about 1 GPa, and aged them: it put a vacancy (neutral, and +2) or a proton at each O, or a hydride beside each metal atom, relaxed, undid that and relaxed again, and kept any form that was over 0.04 eV lower with no O–O or metal–metal bond. A wider search can still find lower ones. A sputtered or ALD film isn't made so, and its structure may differ.", "known_errors": "At 14 sites of seven such defects in two compositions, r²SCAN's search was repeated with about twice the starts and paths. Two, of F and Cl in an O's place, found lower starts and hadn't ended. Of the others' 14 lowest barriers, eight stayed within 0.05 eV, and six fell, by 3 to 23%, so a lower hop is often missed. Converged again in cells four times as large, in r²SCAN at the lower cutoff, 13 barriers moved by 0.06 eV (root mean square; 4% of their mean), and one of them by about 20%. Another, which moves 26 atoms, didn't converge there. At the same structures, 94 r²SCAN barriers, none of them O₂'s, differed in VASP by 0.05 eV (root mean square; 4% of their mean), and the oxide ion's by 9%. Against the RPA at the same structures, 131 barriers of F, Cl, N₂ and the oxide ion differed by 8% in r²SCAN, 4% in HSE06, 5% in DD-PBE0 and 14% in HISS (root mean squares, over their mean of 1.3 eV). These defects' prefactors weren't tested, and nor was the harmonic approximation.", "lab_check": "We know of no measured barrier or rate that is surely this defect's, so these values are unchecked.", "cell": {"atoms": "In32 Ga16 Zn24 O96", "side_Å": 12.83, "film's_density_g/cm³": 6.04}, "site": "cell 1, site 121 (In2Ga2), an O that was chosen at random, apart from its cell's others, though its defect then led to a lower form of the cell", "charges": [{"charge": "+1", "start": {"it_is": "a chloride ion", "its_anions": [{"atom": "Cl", "its_metals_(and_how_many_O_each_has)": "Ga at 2.36 Å (4 O), Ga at 2.58 Å (4 O), In at 2.67 Å (5 O), In at 2.90 Å (5 O)", "Bader_charge_e": -0.66}]}, "search": "18 relaxations at neighbouring places, 25 NEBs and 18 saddles, some of which may be the same, with some steps of its lowest way taken from another search in this cell, whose relaxations and NEBs aren't in these counts", "hops": [{"hop": "Cl moves to another place", "its_move_Å": 3.42, "its_metals": {"kept": "none", "lost": "In2Ga2", "gained": "InZn2"}, "from_its_site_at_the_start_and_the_end_Å": [0.7, 4.1], "an_O_ends_within_1_Å_of_where_it_was": false, "saddles_on_the_way": 2, "film's_change": {"furthest_move": "Cl by 3.42 Å", "move_over_0.5_Å": "1 Cl, 2 Ga, 7 O and 1 In", "bonds_broken": "2 In–O, 2 Ga–O and 1 Zn–O", "bonds_made": "2 In–O, 2 Ga–O and 1 Zn–O"}, "saddle": {"its_unstable_mode_moves_most": "Cl", "its_anions": [{"atom": "Cl", "its_metals_(and_how_many_O_each_has)": "Zn at 2.51 Å (3 O), Zn at 2.52 Å (4 O), In at 2.57 Å (5 O), In at 2.87 Å (6 O)", "Bader_charge_e": -0.68}], "atoms_within_3.5_Å_of_the_moving_Cl_xyz": "Cl 0.00 0.00 0.00; Zn 1.64 1.90 0.10; Zn -0.71 2.03 -1.31; In -0.94 -2.37 -0.30; O 0.67 -2.43 1.07; In 1.05 -0.81 2.54; O -0.79 -1.46 -2.34; O 2.19 0.87 1.65; O 0.89 1.35 -2.39; O -2.33 0.95 -1.44; O -0.14 2.88 0.37; O -0.71 0.46 2.82; Zn -2.08 -0.54 2.19; Ga 0.47 -0.31 -3.02", "imaginary_wavenumber_cm⁻¹": 65}, "end": {"it_is": "a chloride ion", "its_anions": [{"atom": "Cl", "its_metals_(and_how_many_O_each_has)": "Zn at 2.50 Å (4 O), Zn at 2.50 Å (3 O), In at 2.56 Å (5 O)", "Bader_charge_e": -0.69}]}, "end_over_the_start_eV": {"r²SCAN": 1.27, "HSE06": 1.49, "DD-PBE0": 1.52, "HISS": 1.8, "HSE06, relaxed": 1.5}, "barrier_eV": {"r²SCAN": 1.46, "HSE06": 1.67, "DD-PBE0": 1.7, "HISS": 1.93, "HSE06, relaxed": 1.67}, "barrier's_range_across_methods": {"eV": 0.47, "percent_of_their_mean": 28}, "repeats": [{"method": "Exact exchange with RPA correlation in our DFT code, on r²SCAN's orbitals, with a screening cutoff of 200 eV and at the same k-point and structures. The program warns of so coarse a mesh, but in one InGaZnO₄ cell a 2×2×2 one moved a level and two barriers of vacancies or H by under 0.01 eV (about 1% of a barrier).", "barrier_eV": 1.63}], "zero-point_change_eV": -0.1, "rates": {"100 °C": {"prefactor_THz": 640.0, "log10_of_the_rate_per_second": {"r²SCAN": -4.9, "HSE06": -7.7, "DD-PBE0": -8.1, "HISS": -11.3, "HSE06, relaxed": -7.7}, "range_in_decades": 6.4}, "250 °C": {"prefactor_THz": 450.0, "log10_of_the_rate_per_second": {"r²SCAN": 0.6, "HSE06": -1.4, "DD-PBE0": -1.7, "HISS": -4.0, "HSE06, relaxed": -1.4}, "range_in_decades": 4.5}, "400 °C": {"prefactor_THz": 380.0, "log10_of_the_rate_per_second": {"r²SCAN": 3.6, "HSE06": 2.1, "DD-PBE0": 1.9, "HISS": 0.1, "HSE06, relaxed": 2.1}, "range_in_decades": 3.5}}}], "barriers_of_the_other_hops_that_were_found,_in_r²SCAN_at_the_lower_cutoff_eV": [2.36, 2.92], "notes": ["r²SCAN's search also met a minimum 1.29 eV under the start, with the defect 4.1 Å away and 8 of the atoms moved by over 0.5 Å."]}], "note_on_the_runs": "A run of rough relaxations has up to four, with the time of all and the steps of the longest.", "run_times": ["rough r²SCAN relaxations of a search, in our DFT code, 15 runs (168 atoms): 362 to 1,386 s each on 4 vCPUs (AMD EPYC, AMD EPYC 9755, Intel Xeon).", "rough r²SCAN bands, with their saddles and descents, in our DFT code, 45 runs (168 atoms): 290 to 5,524 s each on 4 vCPUs (AMD EPYC, AMD EPYC 9755, Intel Xeon).", "r²SCAN saddle search and single point, in our DFT code (168 atoms): 343 s on 8 vCPUs (Intel Xeon).", "single points in HSE06, DD-PBE0, HISS, with the search for lower states, in our DFT code, 2 runs (168 atoms): 43 to 62 s each on one H100.", "HSE06 saddle search and single point, in our DFT code (168 atoms): 29 s on one H100.", "r²SCAN relaxation and single point, in our DFT code (168 atoms): 561 s on 8 vCPUs (Intel Xeon).", "HSE06 relaxation and single point, in our DFT code (168 atoms): 23 s on one H100.", "the whole cell's rough r²SCAN force constants, by finite differences, in our DFT code, 2 runs (168 atoms): 176 to 198 s each on one H100.", "single point with r²SCAN, then the RPA, in our DFT code, 2 runs (168 atoms): 91 to 92 s each on one H100."]}